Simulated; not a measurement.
{"formula": "ScCmCl6", "space_group": "C2", "property": "effective masses", "method": {"name": "r²SCAN+rVV10 without spin–orbit coupling or phonons, as the bare bands' conductivity masses, averaged over each edge's carriers at 300 K", "program": "The DFT code and BoltzTraP2 26.3.1", "known_error": "We have no test on magnets or on bands as narrow as its electrons', whose masses depend strongly on the functional, and whose real carriers often hop as small polarons."}, "notes": ["The layers lie in the ab plane.", "A carrier's mass is the harmonic mean over directions.", "The distance to the next band is the least at one k-point, among the states within 0.1 eV of the edge.", "A density-of-states mass is that of one band with both spins which would hold as many carriers.", "The moments are held in their order, which a real crystal may have lost at 300 K. Another order, even of nearly the same energy, can halve or double a heavy mass.", "In reality an actinide's 5f bands are much changed by spin–orbit coupling and by correlation, which are left out, so the figures for any edge that is made of them are only a rough guide.", "Coordinates of k are in the reciprocal axes of the conventional cell.", "The remaining notes are on the crystal's structure and ground state.", "Nearly all the compounds of Cm from which the hull is built are copies of like elements' compounds, so a missing competing phase is likelier than usual.", "The gap of a halide in r²SCAN+rVV10 is typically 25 to 35% too narrow, by our tests.", "With spin–orbit coupling a gap in r²SCAN+rVV10 is usually too narrow, so it needn't be nearer the real one than the gap without.", "r²SCAN+rVV10 can choose the wrong magnetic order, or give one to a crystal that really has none."], "caution": "Some of these results are doubtful; see the notes after them.", "values": {"electron_mass_mₑ": 17, "electron_masses_by_direction_mₑ": {"along b": 14, "along [101]": 16, "at 5° from [10−1]": 24}, "electron_mass_within_layers_mₑ": 16, "electron_density_of_states_mass_mₑ": 11, "effective_density_of_conduction_states_at_300_K_per_cm3": 9.7e+20, "conduction_bottom_at": "zone-boundary point k = (0.5, 0.5, −0.5)", "distance_to_the_next_conduction_band_of_its_spin_eV": 0.0, "distance_to_the_conduction_bottom_of_the_other_spin_eV": 0.07, "hole_mass_mₑ": 2.6, "hole_masses_by_direction_mₑ": {"at 13° from the normal to the ab plane": 1.2, "along b": 5.0, "at 13° from a": 5.9}, "hole_mass_within_layers_mₑ": 5.0, "hole_density_of_states_mass_mₑ": 1.8, "effective_density_of_valence_states_at_300_K_per_cm3": 6.3e+19, "valence_top_at": "Γ", "distance_to_the_next_valence_band_of_its_spin_eV": 0.1, "distance_to_the_valence_top_of_the_other_spin_eV": 0.55}, "structure": {"cell": {"a": 6.719, "b": 11.629, "c": 6.273, "beta": 111.01}, "sites": [["Sc", "2a", 0, 0, 0], ["Cm", "2a", 0, 0.332, 0], ["Cl", "4c", 0.2226, 0.1539, 0.2509], ["Cl", "4c", 0.2252, 0.9957, 0.7604], ["Cl", "4c", 0.2411, 0.85, 0.246]], "relaxed_in": "r²SCAN+rVV10", "starting_structure": "a guess, made by putting other elements into another crystal's structure, with its cell estimated from like compounds, by learned potentials and a fit to DFT's volumes"}, "ground_state": {"method": "r²SCAN+rVV10", "program": "dft", "energy_above_hull_meV_per_atom": 58, "magnetic_order": "ferromagnetic", "kind_of_order_is_decided_in_this_method": false}, "notes_on_the_results": {"notes": ["HSE06 puts the conduction bottom at zone-boundary point k = (0, 1, 0), so the electrons' masses may differ from these.", "The remaining notes are on the crystal's structure and ground state.", "The magnetic order is undecided, since the lowest states are too close to rank with confidence."]}, "run_times": {"this_property": ["r²SCAN+rVV10 single point with band energies, 5 runs (8 atoms, 192 k-points, spin-polarised): from 49 s (bands at 98 k-points) to 1.8 min (bands at 297 k-points) on 16 vCPUs (Intel Xeon), summing to 7.0 min.", "BoltzTraP2, band interpolation and Boltzmann transport (8 atoms, 14 bands, 431 irreducible k-points): 13 s on 4 vCPUs (AMD EPYC).", "Together these used 1.9 vCPU-hours."]}}